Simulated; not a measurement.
{"material": "Pm-3m LaZn(100) on Cmcm Ta₃N₅(110)", "family": "metals on semiconductors and insulators", "design": {"substrate": "Ta3N5", "film": "LaZn", "fit": 1}, "method": "One abrupt interface between two stoichiometric slabs in vacuum, at 0 K, with the film strained to the substrate. Indices are on the axes of each space group's standard setting. Each crystal was relaxed beforehand in r²SCAN+rVV10 in VASP. The learned potential PET-MAD ranked its faces and endings, and with D3 chose the arrangement, and but for magnetic metals and some other magnets set the film's thinning and inner displacements and each slab's far face, which DFT holds as they are. r²SCAN+rVV10 in our DFT code (PAW, 480 eV, dipole correction) relaxed up to 6 Å on each side of the interface, and the same atoms of each slab alone, for up to three pairs of endings. The values are those of the pair with the highest work of separation less the cost of its two cuts, which is the potential's less what the bare slabs gain in DFT. Band edges are those of the unstrained bulk crystals in HSE06, plus any spin–orbit shift from r²SCAN in VASP, lined up by the atoms' potentials in each slab's middle, and followed to the interface along any field there.", "check_against_measurements": {"summary": "The barriers were compared with published measurements on 249 pairs, whatever face was measured and with a pair's two barriers related by its measured gap, and were 0.45 eV off for electrons and 0.53 for holes (root mean square), with the largest misses on wide gaps. Their differences between two substrates under one metal beat predicting none, though for electrons only narrowly without the gaps of over 5 eV, but those between two metals on one substrate didn't: they were 0.44 eV off against 0.38, though 70% of those measured at 0.2 eV or more had the right sign. The works were compared with those of 62 pairs, mostly from liquid drops on ceramics or glass and then raised by 28% (the median by which the solid metals' calculated surface energies exceed their liquids' measured surface tensions), and were 0.76 J/m² too high on average, most of all on nitrides, SiC and diamond, and their differences were worse than predicting none (1.04 against 0.54 J/m²). The dipole is unchecked. Where two metals' barriers were calculated to differ by 0.65 eV or more, the measured difference was typically a third of that, so a ranking of metals is the calculation's, and may not hold in real contacts. The 25 electron barriers that were calculated at 0.6 eV or less, with 1.5 eV or more for holes, were 0.5 eV too low on average. About a fifth of the library was added after this comparison: most of its magnets, ordered alloys and semimetals, every crystal of over 24 atoms, and those with Pr, Nd or a noble gas. Eleven electron barriers with those metals, seven of them Cr's, were then 0.77 eV off, or 0.43 without Cr on BN, which was 2.2 eV too low. Three more were stopped unfinished.", "properties": {"electron barrier": {"bar": "missed, with an error in a change of substrate of 0.63 eV, against a bar of 0.40 and 1.31 for predicting no change", "least_change_taken_as_resolved": "0.65 eV"}, "hole barrier": {"bar": "missed, with an error in a change of substrate of 0.80 eV, against a bar of 0.40 and 1.71 for predicting no change", "least_change_taken_as_resolved": "0.8 eV"}}, "failed": {"a barrier's change between two metals on one substrate": "an error of 0.44 eV, against a bar of 0.40 and 0.38 for predicting no change", "work of separation": "an error in a change of 1.04 J/m², against a bar of 0.45 and 0.54 for predicting no change"}}, "known_limit": "Against measurements of liquid metals on crystals with a gap, this method's works of separation did worse than predicting no change. They are those of ideal, clean faces, and can be many times the measured ones, above all on diamond, SiC and nitrides. Our DFT code often warns that a k-mesh, which is shifted off Γ, lacks the crystal's symmetry. For 107 bulk crystals with that warning, the HSE06 gaps were within 0.1 eV of VASP's. Its effect on the slabs is untested.", "warnings": ["Nothing tests how far the two crystals would react in time, or whether this interface could be grown. Other faces, endings or oxygen contents can give very different values."], "caution": "Some of these results are doubtful; see the notes after them.", "substrate": {"formula": "Ta3N5", "space_group": "Cmcm", "lattice_lengths_A": [3.874, 10.24, 10.272], "face": "(110)", "cells_in_the_ending": 1, "outer_planes_before_relaxing": "N₃, Ta₃ at 0.6 Å, N₂ at 0.9 Å, N₂ at 1.3 Å", "on_the_relaxed_bare_face": "each element's outermost atom lies at a depth of 0.0 Å for N and 0.5 Å for Ta", "hse06_gap_eV": 2.24, "r2scan_rvv10_gap_without_spin_orbit_coupling_eV": 1.58, "spin_orbit_coupling_included": true, "bare_ionisation_energy_eV": 6.24, "bare_electron_affinity_eV": 4.01}, "film": {"formula": "LaZn", "space_group": "Pm-3m", "lattice_lengths_A": [3.736, 3.736, 3.736], "face": "(100)", "cells_in_the_ending": 1, "outer_planes_before_relaxing": "La, Zn at 1.9 Å", "on_the_relaxed_bare_face": "each element's outermost atom lies at a depth of 0.0 Å for La and 1.6 Å for Zn", "note": "The lattice lengths are the unstrained crystal's, and the bare levels the strained film's.", "bare_work_function_eV": 2.93}, "fit": "4 cells of LaZn(100) on 1 of Ta₃N₅(110), with [011] along [1-10], in 56.2 Å² and 144 atoms; the film is strained by +3.6% and −2.8% in the plane and −0.5% along its normal", "values": {"electron_barrier_eV": 0.23, "hole_barrier_eV": 2.01, "work_of_separation_J_per_m2": 2.28, "shortest_distance_across_A": 2.4, "interface_dipole_eV": -1.31}, "standard_errors": {"electron_barrier_eV": 0.2, "hole_barrier_eV": 0.2, "interface_dipole_eV": 0.2}, "definitions": {"electron_barrier_eV": "The substrate's conduction edge less the Fermi level.", "hole_barrier_eV": "The Fermi level less the substrate's valence edge.", "work_of_separation_J_per_m2": "The energy to part the interface into two relaxed slabs, with the film still strained.", "shortest_distance_across_A": "The shortest distance between an atom of the substrate and one of the film.", "interface_dipole_eV": "How far joining raises the film's levels against the substrate's, from where a common vacuum level puts them.", "standard_errors": "Rough allowances for tied endings, a field in a slab, charge in r²SCAN's bands or a semimetal's gap on the k-mesh. They aren't statistical, and leave out the method's own error."}, "search": ["the learned potential PET-MAD, with D3's dispersion, relaxed 32 placings of 2 pairs of endings, and has a work of separation of 2.28 J/m² for this one", "Ta₃N₅ ends, before relaxing and in one cell of its face, in N₃, Ta₃ at 0.6 Å, N₂ at 0.9 Å, N₂ at 1.3 Å", "LaZn ends, before relaxing and in one cell of its face, in La, Zn at 1.9 Å"], "other_endings": ["in the same DFT with LaZn ending in Zn, La at 1.9 Å, which ranks 0.65 J/m² behind: electron barrier 0.15 eV, hole barrier 2.08 eV, dipole +0.10 eV and work of separation 1.62 J/m², with a bare work function of 4.26 eV for LaZn and Zn–N nearest across (its joined cell's furthest atom, of Zn, moved 1.83 Å; less sure, for charge in r²SCAN's own bands, a rearranged joined cell and a slab that may have changed form)"], "bonding": "shortest distance across 2.40 Å (La–N, the film's atom first); contacts within 1.17 times their covalent radii and 0.7 Å of both atoms' shortest: La–N 16.0 per nm² at 2.40–2.79 Å, La–Ta 7.1 per nm² at 3.22–3.30 Å", "structure": {"cell_A": [[5.474, 0.0, 0.0], [0.0, 10.272, 0.0], [0.0, 0.0, 51.84]], "symbols": "N N N Ta Ta Ta N N N N Ta Ta Ta N N N N N N Ta Ta Ta N N N N Ta Ta Ta N N N N N N Ta Ta Ta N N N N Ta Ta Ta N N N N N N Ta Ta Ta N N N N Ta Ta Ta N N N N N N Ta Ta Ta N N N N Ta Ta Ta N N N N N N Ta Ta Ta N N N N Ta Ta Ta N N N N N N Ta Ta Ta N N N N Ta Ta Ta N N N Zn La Zn La Zn La Zn La Zn La Zn La Zn La Zn La Zn La Zn La Zn La Zn La Zn La Zn La Zn La Zn La", "substrate_atoms": 112, "positions_from_the_learned_potential_A": [[0.02, 9.51, 6.65], [0.02, 5.9, 6.65], [0.72, 2.57, 6.95], [0.86, 7.7, 7.18], [1.36, 4.5, 7.37], [1.37, 0.64, 7.37], [2.43, 9.01, 7.49], [2.42, 6.4, 7.49], [3.3, 1.21, 7.85], [3.3, 3.93, 7.85], [4.07, 5.76, 8.13], [4.07, 9.65, 8.13], [4.64, 2.57, 8.4], [5.16, 7.7, 8.67], [0.37, 0.75, 8.94], [0.37, 4.38, 8.94], [3.91, 9.51, 10.24], [3.91, 5.9, 10.24], [4.57, 2.57, 10.5], [4.96, 7.7, 10.7], [0.09, 4.53, 10.93], [0.09, 0.61, 10.93], [0.92, 9.05, 11.28], [0.92, 6.36, 11.28], [1.83, 1.22, 11.55], [1.83, 3.91, 11.55], [2.66, 5.75, 11.86], [2.66, 9.66, 11.86], [3.27, 2.57, 12.09], [3.65, 7.7, 12.24], [4.33, 0.76, 12.5], [4.33, 4.38, 12.5], [2.53, 9.52, 13.88], [2.53, 5.89, 13.88], [3.21, 2.57, 14.14], [3.6, 7.7, 14.29], [4.2, 4.52, 14.52], [4.2, 0.62, 14.52], [5.03, 9.05, 14.83], [5.03, 6.36, 14.83], [0.46, 1.22, 15.17], [0.46, 3.91, 15.17], [1.29, 5.75, 15.49], [1.29, 9.66, 15.49], [1.89, 2.57, 15.72], [2.28, 7.7, 15.86], [2.96, 0.76, 16.12], [2.96, 4.38, 16.12], [1.16, 9.52, 17.51], [1.16, 5.89, 17.51], [1.84, 2.57, 17.77], [2.23, 7.7, 17.91], [2.83, 4.52, 18.14], [2.83, 0.62, 18.14], [3.66, 9.05, 18.45], [3.66, 6.36, 18.45], [4.56, 1.22, 18.8], [4.56, 3.91, 18.8], [5.39, 5.75, 19.11], [5.39, 9.66, 19.11], [0.52, 2.57, 19.34], [0.91, 7.7, 19.48], [1.59, 0.76, 19.74], [1.59, 4.38, 19.74], [5.26, 9.52, 21.13], [5.26, 5.89, 21.13], [0.47, 2.57, 21.39], [0.86, 7.7, 21.53], [1.46, 4.52, 21.76], [1.46, 0.62, 21.76], [2.29, 9.05, 22.08], [2.29, 6.36, 22.08], [3.19, 1.22, 22.42], [3.19, 3.91, 22.42], [4.02, 5.75, 22.73], [4.02, 9.66, 22.73], [4.63, 2.57, 22.96], [5.01, 7.7, 23.11], [0.22, 0.76, 23.37], [0.22, 4.38, 23.37], [3.89, 9.52, 24.75], [3.89, 5.89, 24.75], [4.58, 2.57, 25.01], [4.96, 7.7, 25.16], [0.09, 4.52, 25.39], [0.09, 0.62, 25.39], [0.92, 9.04, 25.69], [0.92, 6.36, 25.69], [1.83, 1.22, 26.0], [1.83, 3.92, 26.0], [2.67, 5.78, 26.3], [2.67, 9.63, 26.3], [3.25, 2.57, 26.5], [3.61, 7.71, 26.76], [4.32, 0.74, 27.03], [4.32, 4.38, 27.03], [2.39, 9.52, 28.36], [2.4, 5.88, 28.35], [3.04, 2.57, 28.55], [3.33, 7.7, 28.89], [4.04, 4.57, 29.04], [4.05, 0.56, 29.04], [4.82, 9.03, 29.57], [4.82, 6.37, 29.58], [0.23, 1.26, 29.87], [0.23, 3.87, 29.86], [1.21, 5.66, 29.89], [1.21, 9.73, 29.89], [1.82, 2.56, 30.03], [1.95, 7.71, 30.43], [2.81, 0.82, 30.73], [2.81, 4.3, 30.73], [1.86, 7.7, 45.19], [4.59, 7.7, 43.53], [1.86, 7.7, 41.68], [4.59, 7.7, 39.82], [1.85, 7.7, 37.96], [4.5, 7.7, 35.91], [1.66, 7.7, 34.55], [5.06, 7.69, 31.8], [1.86, 2.56, 45.19], [4.59, 2.56, 43.53], [1.86, 2.57, 41.68], [4.59, 2.57, 39.82], [1.85, 2.57, 37.96], [4.39, 2.56, 35.91], [1.47, 2.57, 34.12], [4.53, 2.57, 31.82], [4.6, 10.26, 45.19], [1.86, 10.26, 43.53], [4.6, 10.27, 41.68], [1.85, 10.27, 39.82], [4.59, 10.27, 37.96], [1.89, 0.08, 36.29], [5.03, 0.07, 34.17], [2.29, 10.14, 32.92], [4.6, 5.13, 45.19], [1.86, 5.13, 43.53], [4.6, 5.14, 41.68], [1.85, 5.13, 39.82], [4.59, 5.13, 37.96], [1.87, 5.06, 36.3], [5.02, 5.06, 34.16], [2.28, 5.25, 32.93]], "relaxed_positions_A": [[0.02, 9.51, 6.65], [0.02, 5.9, 6.65], [0.72, 2.57, 6.95], [0.86, 7.7, 7.18], [1.36, 4.5, 7.37], [1.37, 0.64, 7.37], [2.43, 9.01, 7.49], [2.42, 6.4, 7.49], [3.3, 1.21, 7.85], [3.3, 3.93, 7.85], [4.07, 5.76, 8.13], [4.07, 9.65, 8.13], [4.64, 2.57, 8.4], [5.16, 7.7, 8.67], [0.37, 0.75, 8.94], [0.37, 4.38, 8.94], [3.91, 9.51, 10.24], [3.91, 5.9, 10.24], [4.57, 2.57, 10.5], [4.96, 7.7, 10.7], [0.09, 4.53, 10.93], [0.09, 0.61, 10.93], [0.92, 9.05, 11.28], [0.92, 6.36, 11.28], [1.83, 1.22, 11.55], [1.83, 3.91, 11.55], [2.66, 5.75, 11.86], [2.66, 9.66, 11.86], [3.27, 2.57, 12.09], [3.65, 7.7, 12.24], [4.33, 0.76, 12.5], [4.33, 4.38, 12.5], [2.53, 9.52, 13.88], [2.53, 5.89, 13.88], [3.21, 2.57, 14.14], [3.6, 7.7, 14.29], [4.2, 4.52, 14.52], [4.2, 0.62, 14.52], [5.03, 9.05, 14.83], [5.03, 6.36, 14.83], [0.46, 1.22, 15.17], [0.46, 3.91, 15.17], [1.29, 5.75, 15.49], [1.29, 9.66, 15.49], [1.89, 2.57, 15.72], [2.28, 7.7, 15.86], [2.96, 0.76, 16.12], [2.96, 4.38, 16.12], [1.16, 9.52, 17.51], [1.16, 5.89, 17.51], [1.84, 2.57, 17.77], [2.23, 7.7, 17.91], [2.83, 4.52, 18.14], [2.83, 0.62, 18.14], [3.66, 9.05, 18.45], [3.66, 6.36, 18.45], [4.56, 1.22, 18.8], [4.56, 3.91, 18.8], [5.39, 5.75, 19.11], [5.39, 9.66, 19.11], [0.52, 2.57, 19.34], [0.91, 7.7, 19.48], [1.59, 0.76, 19.74], [1.59, 4.38, 19.74], [5.26, 9.52, 21.13], [5.26, 5.89, 21.13], [0.47, 2.57, 21.39], [0.86, 7.7, 21.53], [1.46, 4.52, 21.76], [1.46, 0.62, 21.76], [2.29, 9.05, 22.08], [2.29, 6.36, 22.08], [3.19, 1.22, 22.42], [3.19, 3.91, 22.42], [4.02, 5.75, 22.73], [4.02, 9.66, 22.73], [4.63, 2.57, 22.96], [5.01, 7.7, 23.11], [0.22, 0.76, 23.37], [0.22, 4.38, 23.37], [3.89, 9.52, 24.75], [3.89, 5.89, 24.75], [4.58, 2.57, 25.01], [4.96, 7.7, 25.16], [0.09, 4.52, 25.39], [0.09, 0.62, 25.39], [0.92, 9.05, 25.7], [0.92, 6.36, 25.7], [1.83, 1.21, 25.99], [1.83, 3.92, 25.99], [2.66, 5.79, 26.33], [2.66, 9.62, 26.33], [3.23, 2.57, 26.52], [3.61, 7.7, 26.73], [4.33, 0.75, 27.03], [4.33, 4.39, 27.03], [2.41, 9.54, 28.36], [2.42, 5.87, 28.36], [3.02, 2.57, 28.54], [3.34, 7.7, 28.88], [4.06, 4.57, 29.04], [4.06, 0.56, 29.04], [4.83, 9.03, 29.57], [4.83, 6.38, 29.57], [0.24, 1.26, 29.9], [0.24, 3.88, 29.9], [1.2, 5.7, 29.91], [1.2, 9.71, 29.91], [1.83, 2.57, 30.06], [1.98, 7.7, 30.41], [2.84, 0.83, 30.71], [2.83, 4.3, 30.71], [1.89, 7.69, 45.34], [4.62, 7.69, 43.68], [1.89, 7.7, 41.83], [4.62, 7.7, 39.97], [1.88, 7.7, 38.11], [4.52, 7.7, 36.1], [1.61, 7.7, 34.54], [5.07, 7.7, 31.85], [1.89, 2.56, 45.34], [4.62, 2.56, 43.68], [1.89, 2.56, 41.83], [4.62, 2.56, 39.97], [1.88, 2.56, 38.11], [4.47, 2.56, 36.1], [1.43, 2.56, 34.28], [4.58, 2.57, 31.89], [4.63, 10.26, 45.34], [1.89, 10.26, 43.68], [4.63, 10.27, 41.83], [1.88, 10.27, 39.97], [4.62, 10.27, 38.11], [1.94, 0.04, 36.35], [4.99, -0.0, 34.32], [2.25, 10.29, 32.9], [4.63, 5.12, 45.34], [1.89, 5.12, 43.68], [4.63, 5.13, 41.83], [1.88, 5.13, 39.97], [4.62, 5.13, 38.11], [1.94, 5.09, 36.36], [4.99, 5.13, 34.32], [2.25, 5.11, 32.9]], "largest_force_eV_per_A": 0.057}, "notes_on_the_results": {"warnings": ["The Fermi level has reached r²SCAN's own conduction band, whose carriers hold it back, so the barriers are less sure. The edges are read just behind the relaxed atoms."]}, "run_times": ["structure search with the learned potential PET-MAD and D3 (144 atoms): 426 s on 16 vCPUs (AMD EPYC).", "r²SCAN+rVV10 potentials and edges of a bulk crystal in our DFT code (16 atoms): 6 s on 16 vCPUs (AMD EPYC).", "HSE06 band edges of a bulk crystal in our DFT code (16 atoms): 13 s on 16 vCPUs (AMD EPYC).", "r²SCAN+rVV10 relaxation of a slab in our DFT code, 2 runs (112 to 144 atoms): 151 to 520 s each on 16 vCPUs (Intel Xeon).", "r²SCAN+rVV10 single point of a slab in our DFT code (144 atoms): 267 s on 60 vCPUs (Intel Xeon).", "r²SCAN+rVV10 single point of a slab in our DFT code (112 atoms): 199 s on 16 vCPUs (Intel Xeon).", "r²SCAN+rVV10 relaxation of a slab in our DFT code, 5 runs (32 to 144 atoms): 186 to 4,716 s each on 16 vCPUs (Intel Xeon).", "r²SCAN+rVV10 single point of a slab in our DFT code, 2 runs (32 atoms): 143 to 181 s each on 16 vCPUs (Intel Xeon).", "r²SCAN+rVV10 single point of a slab in our DFT code (144 atoms): 741 s on 60 vCPUs (Intel Xeon)."]}